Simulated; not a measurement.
{"material": "amorphous Si₄₁Ta₃₆Mg₂₃ oxynitride with 7% N", "family": "silicate, aluminate and oxynitride glasses", "design": {"Al": 0, "Mg": 23, "Sr": 0, "La": 0, "Y": 0, "Sc": 0, "Ta": 36, "Ti": 0, "nitrogen": 7}, "nominal_atomic_percent": {"Si": 14.22, "Ta": 12.48, "Mg": 7.97, "O": 60.75, "N": 4.57}, "method": "One small cell of this glass, which a learned potential quenched from the melt. r²SCAN in the DFT code relaxed the atoms without spin, in a cell whose volume the potential had set, and HSE06 was run on the result. A gap lies between a cell's highest filled and lowest empty levels at Γ, so tail and defect states count. The formation energy is from the elements' crystals and O₂ and N₂ molecules, with no correction. The quench is many orders of magnitude faster than any real melt's, and the glass has no hydrogen or pores, so a deposited film may be denser or lighter. This composition may crystallise, unmix or lose nitrogen when it is really melted.", "check_against_measurements": "None of these values has been checked against measurements.", "atoms_in_the_cell": {"Mg": 6, "N": 4, "O": 49, "Si": 12, "Ta": 10}, "shows_crystalline_order": false, "formation_energy_ev_per_atom": -2.77, "r2scan_gap_ev": 3.422, "hse06_gap_ev": 4.383, "relaxation": {"converged": true, "steps": 10, "energy_change_ev": -0.28, "largest_force_left_ev_per_angstrom": 0.063}, "structure_from_the_learned_potential": {"cubic_cell_side_angstrom": 10.432, "positions_angstrom": {"Mg": [[6.771, 0.256, 4.304], [1.579, 0.558, 8.479], [3.899, 8.487, 3.363], [8.042, 2.366, 6.519], [1.467, 6.116, 6.096], [0.721, 2.58, 6.54]], "N": [[1.455, 1.708, 3.733], [4.059, 1.114, 0.625], [0.792, 6.975, 4.327], [9.34, 7.81, 10.049]], "O": [[1.836, 4.495, 3.649], [5.844, 1.54, 8.979], [9.576, 1.814, 5.392], [9.272, 7.732, 2.312], [5.32, 9.753, 6.968], [2.965, 10.137, 2.892], [7.476, 4.236, 3.323], [9.672, 8.381, 6.164], [5.852, 5.3, 5.009], [1.923, 2.878, 1.527], [2.389, 4.728, 8.401], [5.563, 9.082, 4.358], [0.218, 4.566, 6.504], [1.508, 0.285, 0.038], [8.09, 4.348, 5.886], [1.071, 8.257, 1.026], [5.185, 7.318, 6.45], [3.255, 8.864, 5.305], [0.203, 5.415, 9.857], [3.622, 2.644, 7.515], [1.027, 6.969, 7.928], [4.919, 4.939, 7.512], [3.924, 1.046, 5.337], [8.759, 3.725, 8.161], [8.231, 6.593, 4.545], [9.952, 3.037, 2.783], [0.142, 9.606, 8.767], [0.512, 9.77, 4.306], [0.415, 2.203, 8.506], [8.371, 1.353, 8.321], [7.937, 1.547, 2.976], [3.264, 5.754, 5.562], [0.676, 5.708, 1.886], [6.398, 2.692, 0.928], [5.715, 9.587, 9.968], [3.536, 0.059, 8.626], [3.589, 8.828, 0.573], [4.442, 3.627, 9.793], [8.534, 9.811, 4.101], [7.884, 9.038, 8.078], [2.605, 6.572, 10.13], [0.034, 0.304, 1.911], [8.414, 10.291, 0.193], [8.319, 5.037, 1.048], [1.591, 0.777, 6.513], [9.082, 2.607, 0.186], [6.389, 1.544, 6.041], [2.864, 6.98, 2.408], [8.775, 6.28, 7.625]], "Si": [[4.746, 5.784, 6.103], [5.161, 2.277, 10.37], [1.15, 3.199, 2.943], [7.409, 5.19, 4.616], [3.854, 4.036, 8.329], [9.373, 2.475, 9.052], [1.569, 6.064, 3.176], [4.846, 8.737, 5.799], [2.535, 7.641, 0.879], [9.164, 4.849, 7.051], [4.169, 10.096, 10.086], [1.515, 5.91, 9.098]], "Ta": [[2.262, 0.992, 1.625], [8.072, 3.186, 1.795], [7.262, 10.37, 9.176], [2.185, 0.202, 4.847], [9.718, 0.928, 3.695], [4.794, 1.172, 7.006], [9.593, 8.001, 4.254], [9.612, 6.368, 0.896], [9.584, 7.998, 8.009], [10.235, 9.548, 0.276]]}}, "structure_relaxed_by_dft": {"cubic_cell_side_angstrom": 10.432, "positions_angstrom": {"Mg": [[6.804, 0.259, 4.249], [1.598, 0.556, 8.463], [3.928, 8.599, 3.267], [8.036, 2.359, 6.559], [1.437, 6.129, 6.122], [0.683, 2.584, 6.537]], "N": [[1.429, 1.731, 3.766], [4.047, 1.128, 0.609], [0.777, 6.948, 4.329], [9.412, 7.802, 10.076]], "O": [[1.839, 4.508, 3.644], [5.857, 1.545, 8.995], [9.557, 1.801, 5.402], [9.28, 7.532, 2.384], [5.326, 9.769, 6.913], [2.928, 10.208, 2.907], [7.476, 4.258, 3.321], [9.721, 8.311, 6.201], [5.804, 5.28, 4.983], [1.896, 2.87, 1.518], [2.427, 4.762, 8.399], [5.567, 9.12, 4.304], [0.199, 4.564, 6.517], [1.551, 0.235, 0.0], [8.066, 4.346, 5.89], [1.1, 8.305, 1.097], [5.178, 7.332, 6.362], [3.256, 8.911, 5.256], [0.213, 5.351, 9.858], [3.671, 2.664, 7.519], [1.01, 6.967, 7.961], [4.937, 4.972, 7.508], [3.923, 1.05, 5.323], [8.728, 3.678, 8.131], [8.175, 6.612, 4.614], [9.947, 3.059, 2.774], [0.115, 9.628, 8.762], [0.507, 9.742, 4.321], [0.421, 2.206, 8.518], [8.395, 1.307, 8.342], [7.937, 1.553, 2.975], [3.225, 5.736, 5.615], [0.739, 5.723, 1.848], [6.367, 2.722, 0.955], [5.718, 9.596, 9.957], [3.534, 0.009, 8.617], [3.623, 8.831, 0.624], [4.461, 3.651, 9.799], [8.565, 9.813, 4.054], [7.857, 8.998, 8.112], [2.583, 6.599, 10.143], [0.102, 0.345, 1.893], [8.407, 10.244, 0.23], [8.323, 5.007, 1.026], [1.593, 0.797, 6.507], [9.041, 2.584, 0.19], [6.393, 1.576, 6.023], [2.899, 7.007, 2.435], [8.779, 6.264, 7.663]], "Si": [[4.721, 5.794, 6.093], [5.16, 2.285, 10.354], [1.146, 3.218, 2.94], [7.378, 5.199, 4.636], [3.884, 4.056, 8.329], [9.369, 2.47, 9.053], [1.585, 6.077, 3.171], [4.85, 8.763, 5.745], [2.546, 7.648, 0.907], [9.14, 4.839, 7.059], [4.167, 10.096, 10.079], [1.517, 5.899, 9.113]], "Ta": [[2.211, 0.997, 1.611], [8.043, 3.196, 1.803], [7.285, 10.354, 9.21], [2.143, 0.181, 4.844], [9.73, 0.951, 3.698], [4.793, 1.182, 6.933], [9.576, 7.97, 4.261], [9.629, 6.321, 0.884], [9.564, 7.987, 8.035], [10.273, 9.525, 0.261]]}}, "run_times": ["a learned potential's quench at 7 K/ps in LAMMPS, 4 melts to a run, 4 runs (401 to 404 atoms): 2,762 to 2,803 s each on 4 vCPUs (AMD EPYC).", "a learned potential's quench of 6 small cells in LAMMPS (81 atoms): 350 s on 4 vCPUs (AMD EPYC).", "r²SCAN relaxation, 6 runs (77 to 82 atoms): 67 to 147 s each on 16 vCPUs (AMD EPYC, Intel Xeon).", "r²SCAN single point, 6 runs (77 to 82 atoms): 8 to 13 s each on 16 vCPUs (Intel Xeon).", "HSE06 single point, 6 runs (77 to 82 atoms): 22 to 29 s each on 16 vCPUs (Intel Xeon)."]}